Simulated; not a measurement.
{"material": "Fm-3m YP(100) on Pn-3m SiC₂N₄(100)", "family": "metals on semiconductors and insulators", "design": {"substrate": "SiC2N4", "film": "YP", "fit": 1}, "method": "One abrupt interface between two stoichiometric slabs in vacuum, at 0 K, with the film strained to the substrate. Indices are on the axes of each space group's standard setting. Each crystal was relaxed beforehand in r²SCAN+rVV10 in VASP. The learned potential PET-MAD ranked its faces and endings, and with D3 chose the arrangement, and but for magnetic metals and some other magnets set the film's thinning and inner displacements and each slab's far face, which DFT holds as they are. r²SCAN+rVV10 in our DFT code (PAW, 480 eV, dipole correction) relaxed up to 6 Å on each side of the interface, and the same atoms of each slab alone, for up to three pairs of endings. The values are those of the pair with the highest work of separation less the cost of its two cuts, which is the potential's less what the bare slabs gain in DFT. That pair's bare substrate is then looked up in a table, made once beforehand, of the slabs that this library's calculations relaxed for the same cut of that face. The lowest in the same cell and on the same k-mesh is taken, unless one on another mesh, or in a smaller cell that tiles this one, is clearly lower. Any with more paired anions is passed over. The table's slab is run as it stands, in this cell and on this k-mesh, and here it's 0.49 J/m² lower than the search's own. So the work of separation, the substrate's bare levels and the dipole are that slab's. The bare film is the search's own, and may not be its lowest. The film is then joined to that slab again, as it is wherever under 0.5 J/m² of work is left. On that build the new cell ends 0.25 J/m² above the first, so the first is reported, with none of its values from that build. The field that carries the joined cell's band edges to the interface is still fitted with the search's own slab. Band edges are those of the unstrained bulk crystals in HSE06, plus any spin–orbit shift, lined up by the atoms' potentials in each slab's middle, and followed to the interface along any field there.", "check_against_measurements": {"summary": "The barriers were compared with published measurements on 249 pairs, whatever face was measured and with a pair's two barriers related by its measured gap, and were 0.45 eV off for electrons and 0.53 for holes (root mean square), with the largest misses on wide gaps. Their differences between two substrates under one metal beat predicting none, though for electrons only narrowly without the gaps of over 5 eV, but those between two metals on one substrate didn't: they were 0.44 eV off against 0.38, though 70% of those measured at 0.2 eV or more had the right sign. The works were compared with those of 62 pairs, mostly from liquid drops on ceramics or glass and then raised by 28% (the median by which the solid metals' calculated surface energies exceed their liquids' measured surface tensions), and were 0.76 J/m² too high on average, most of all on nitrides, SiC and diamond, and their differences were worse than predicting none (1.04 against 0.54 J/m²). The dipole is unchecked. Where two metals' barriers were calculated to differ by 0.65 eV or more, the measured difference was typically a third of that, so a ranking of metals is the calculation's, and may not hold in real contacts. The 25 electron barriers that were calculated at 0.6 eV or less, with 1.5 eV or more for holes, were 0.5 eV too low on average. About a fifth of the library was added after this comparison: most of its magnets, ordered alloys and semimetals, every crystal of over 24 atoms, and those with Pr, Nd or a noble gas. Eleven electron barriers with those metals, seven of them Cr's, were then 0.77 eV off, or 0.43 without Cr on BN, which was 2.2 eV too low. Three more were stopped unfinished.", "properties": {"electron barrier": {"bar": "missed, with an error in a change of substrate of 0.63 eV, against a bar of 0.40 and 1.31 for predicting no change", "least_change_taken_as_resolved": "0.65 eV"}, "hole barrier": {"bar": "missed, with an error in a change of substrate of 0.80 eV, against a bar of 0.40 and 1.71 for predicting no change", "least_change_taken_as_resolved": "0.8 eV"}}, "failed": {"a barrier's change between two metals on one substrate": "an error of 0.44 eV, against a bar of 0.40 and 0.38 for predicting no change", "work of separation": "an error in a change of 1.04 J/m², against a bar of 0.45 and 0.54 for predicting no change"}}, "known_limit": "Against measurements of liquid metals on crystals with a gap, this method's works of separation did worse than predicting no change. They are those of ideal, clean faces, and can be many times the measured ones, above all on diamond, SiC and nitrides.", "warnings": ["Nothing tests how far the two crystals would react in time, or whether this interface could be grown. Other faces, endings or oxygen contents can give very different values."], "caution": "Some of these results are doubtful; see the notes after them.", "substrate": {"formula": "SiC2N4", "space_group": "Pn-3m", "lattice_lengths_A": [6.639, 6.639, 6.639], "face": "(100)", "cells_in_the_ending": 1, "outer_planes_before_relaxing": "N, C at 0.7 Å, N at 1.4 Å, Si at 2.4 Å (the cut goes through a plane of N₂, and leaves it partly filled, with N)", "on_the_relaxed_bare_face": "each element's outermost atom lies at a depth of 0.0 Å for N, 0.0 Å for C and 0.8 Å for Si", "hse06_gap_eV": 5.56, "r2scan_rvv10_gap_without_spin_orbit_coupling_eV": 4.79, "spin_orbit_coupling_included": false, "bare_ionisation_energy_eV": 7.43, "bare_electron_affinity_eV": 1.87}, "film": {"formula": "YP", "space_group": "Fm-3m", "lattice_lengths_A": [5.67, 5.67, 5.67], "face": "(100)", "cells_in_the_ending": 1, "outer_planes_before_relaxing": "YP, YP at 2.8 Å", "on_the_relaxed_bare_face": "each element's outermost atom lies at a depth of 0.0 Å for P and 0.1 Å for Y", "note": "The lattice lengths are the unstrained crystal's, and the bare levels the strained film's.", "bare_work_function_eV": 4.14}, "fit": "5 cells of YP(100) on 2 of SiC₂N₄(100), with [031] along [011], in 88.2 Å² and 134 atoms; the film is strained by +4.7% and +4.7% in the plane and −1.2% along its normal", "values": {"electron_barrier_eV": 3.24, "hole_barrier_eV": 2.32, "work_of_separation_J_per_m2": 0.46, "shortest_distance_across_A": 2.17, "interface_dipole_eV": -0.97}, "standard_errors": {"electron_barrier_eV": 0.08, "hole_barrier_eV": 0.08, "interface_dipole_eV": 0.08}, "definitions": {"electron_barrier_eV": "The substrate's conduction edge less the Fermi level.", "hole_barrier_eV": "The Fermi level less the substrate's valence edge.", "work_of_separation_J_per_m2": "The energy to part the interface into two relaxed slabs, with the film still strained.", "shortest_distance_across_A": "The shortest distance between an atom of the substrate and one of the film.", "interface_dipole_eV": "How far joining raises the film's levels against the substrate's, from where a common vacuum level puts them.", "standard_errors": "Rough allowances for tied endings, a field in a slab, charge in r²SCAN's bands or a semimetal's gap on the k-mesh. They aren't statistical, and leave out the method's own error."}, "search": ["the learned potential PET-MAD, with D3's dispersion, relaxed 32 placings, and has a work of separation of 0.41 J/m² for this one, against its own bare slabs", "SiC₂N₄ ends, before relaxing and in one cell of its face, in N, C at 0.7 Å, N at 1.4 Å, Si at 2.4 Å (the cut goes through a plane of N₂, and leaves it partly filled, with N)", "YP ends, before relaxing and in one cell of its face, in YP, YP at 2.8 Å"], "other_endings": [], "bonding": "shortest distance across 2.17 Å (Y–N, the film's atom first); contacts within 1.17 times their covalent radii and 0.7 Å of both atoms' shortest: Y–N 5.7 per nm² at 2.17–2.95 Å, P–Si 2.3 per nm² at 2.24–2.29 Å, Y–C 1.1 per nm² at 2.88 Å", "structure": {"cell_A": [[6.639, 6.639, 0.0], [-6.639, 6.639, 0.0], [0.0, 0.0, 46.08]], "symbols": "N C N Si N N C C N N Si N N C C N N Si N N C C N N Si N N C C N N Si N N C C N N Si N C N N C N Si N N C C N N Si N N C C N N Si N N C C N N Si N N C C N N Si N N C C N N Si N C N Y P Y P Y P Y P Y P Y P Y P Y P Y P Y P Y P Y P Y P Y P Y P Y P Y P Y P Y P Y P Y P Y P Y P Y P Y P", "substrate_atoms": 84, "positions_from_the_learned_potential_A": [[-0.39, 7.0, 6.93], [-0.69, 7.78, 7.76], [-0.93, 8.72, 8.64], [-2.16, 9.01, 9.6], [-3.49, 8.05, 9.84], [-2.26, 10.44, 10.47], [-4.54, 7.9, 10.43], [-1.52, 11.4, 10.61], [1.05, 1.08, 10.98], [5.75, 5.76, 10.79], [-6.59, 6.68, 11.86], [-0.97, 7.61, 12.79], [0.97, 5.67, 12.79], [-1.66, 8.3, 13.49], [1.66, 4.98, 13.49], [-2.35, 8.99, 14.18], [2.35, 4.29, 14.18], [3.32, 3.32, 15.15], [2.35, 2.35, 16.11], [4.29, 4.29, 16.11], [1.66, 1.66, 16.81], [4.98, 4.98, 16.81], [0.97, 0.97, 17.5], [5.67, 5.67, 17.5], [0.0, 0.0, 18.47], [-0.97, 7.61, 19.43], [0.97, 5.67, 19.43], [-1.66, 8.3, 20.13], [1.66, 4.98, 20.13], [-2.35, 8.99, 20.82], [2.35, 4.29, 20.82], [3.15, 3.15, 21.71], [2.0, 2.08, 22.4], [3.91, 3.94, 23.05], [1.18, 1.26, 22.64], [-1.76, 11.03, 23.57], [0.27, 0.44, 22.88], [-0.79, 11.43, 24.22], [0.52, 12.39, 23.85], [1.24, 4.73, 25.39], [0.79, 3.52, 25.44], [0.44, 2.4, 25.54], [6.24, 7.0, 6.93], [-0.69, 1.15, 7.76], [-0.93, 2.08, 8.64], [-2.16, 2.37, 9.6], [3.15, 8.05, 9.84], [-2.26, 3.8, 10.47], [2.1, 7.9, 10.43], [-1.52, 4.76, 10.61], [1.05, 7.72, 10.98], [-0.89, 5.76, 10.79], [0.05, 6.68, 11.86], [5.67, 7.61, 12.79], [-5.67, 5.67, 12.79], [-1.66, 1.66, 13.49], [-4.98, 4.98, 13.49], [-2.35, 2.35, 14.18], [-4.29, 4.29, 14.18], [-3.32, 3.32, 15.15], [2.35, 8.99, 16.11], [-2.35, 4.29, 16.11], [1.66, 8.3, 16.81], [-1.66, 4.98, 16.81], [0.97, 7.61, 17.5], [-0.97, 5.67, 17.5], [0.0, 6.64, 18.47], [5.67, 7.61, 19.43], [-5.67, 5.67, 19.43], [-1.66, 1.66, 20.13], [-4.98, 4.98, 20.13], [-2.35, 2.35, 20.82], [-4.29, 4.29, 20.82], [-3.29, 3.34, 21.73], [2.41, 9.01, 22.78], [-2.23, 4.33, 22.66], [2.17, 8.05, 23.41], [-1.28, 4.99, 22.9], [1.96, 7.07, 24.14], [-0.33, 5.77, 23.12], [0.93, 5.8, 24.18], [-4.61, 5.4, 24.33], [-4.23, 4.39, 25.01], [2.84, 10.11, 25.6], [2.89, 9.72, 39.02], [4.22, 7.07, 39.15], [4.22, 7.07, 36.34], [2.89, 9.72, 36.31], [2.89, 9.72, 33.52], [4.22, 7.06, 33.52], [4.22, 7.08, 30.67], [2.88, 9.72, 30.73], [2.92, 9.69, 27.86], [4.21, 7.03, 27.9], [0.24, 1.76, 39.02], [-5.07, 5.74, 39.15], [-5.07, 5.74, 36.34], [0.23, 1.75, 36.31], [0.24, 1.75, 33.52], [-5.08, 5.73, 33.52], [-5.08, 5.73, 30.67], [0.23, 1.76, 30.72], [0.22, 1.71, 27.85], [-5.13, 5.8, 27.94], [1.56, 5.74, 39.02], [2.89, 3.08, 39.15], [2.89, 3.08, 36.34], [1.56, 5.74, 36.31], [1.56, 5.73, 33.52], [2.89, 3.08, 33.52], [2.87, 3.08, 30.68], [1.57, 5.73, 30.72], [1.56, 5.7, 27.92], [2.98, 3.07, 27.96], [-1.09, 11.05, 39.02], [0.24, 8.39, 39.15], [0.24, 8.39, 36.34], [-1.1, 11.05, 36.31], [-1.09, 11.05, 33.52], [0.24, 8.39, 33.52], [0.26, 8.38, 30.67], [-1.09, 11.05, 30.74], [-1.11, 11.05, 28.0], [0.21, 8.36, 27.89], [-2.42, 7.07, 39.02], [-1.09, 4.41, 39.15], [-1.09, 4.41, 36.34], [-2.42, 7.06, 36.31], [-2.42, 7.06, 33.52], [-1.09, 4.41, 33.52], [-1.09, 4.39, 30.68], [-2.43, 7.07, 30.76], [-2.4, 7.07, 28.04], [-1.13, 4.48, 27.98]], "relaxed_positions_A": [[-0.39, 7.0, 6.93], [-0.69, 7.78, 7.76], [-0.93, 8.72, 8.64], [-2.16, 9.01, 9.6], [-3.49, 8.05, 9.84], [-2.26, 10.44, 10.47], [-4.54, 7.9, 10.43], [-1.52, 11.4, 10.61], [1.05, 1.08, 10.98], [5.75, 5.76, 10.79], [-6.59, 6.68, 11.86], [-0.97, 7.61, 12.79], [0.97, 5.67, 12.79], [-1.66, 8.3, 13.49], [1.66, 4.98, 13.49], [-2.35, 8.99, 14.18], [2.35, 4.29, 14.18], [3.32, 3.32, 15.15], [2.35, 2.35, 16.11], [4.29, 4.29, 16.11], [1.66, 1.66, 16.81], [4.98, 4.98, 16.81], [0.97, 0.97, 17.5], [5.67, 5.67, 17.5], [0.0, 0.0, 18.47], [-0.97, 7.61, 19.43], [0.97, 5.67, 19.43], [-1.66, 8.3, 20.13], [1.66, 4.98, 20.13], [-2.35, 8.99, 20.82], [2.35, 4.29, 20.82], [3.17, 3.17, 21.78], [2.13, 2.08, 22.57], [4.05, 4.05, 22.96], [1.5, 1.24, 23.17], [-1.82, 11.18, 23.73], [0.81, 0.43, 23.75], [-1.1, 11.69, 24.6], [0.58, 12.26, 24.63], [0.76, 5.34, 24.86], [0.38, 4.12, 24.82], [0.08, 2.98, 24.89], [6.24, 7.0, 6.93], [-0.69, 1.15, 7.76], [-0.93, 2.08, 8.64], [-2.16, 2.37, 9.6], [3.15, 8.05, 9.84], [-2.26, 3.8, 10.47], [2.1, 7.9, 10.43], [-1.52, 4.76, 10.61], [1.05, 7.72, 10.98], [-0.89, 5.76, 10.79], [0.05, 6.68, 11.86], [5.67, 7.61, 12.79], [-5.67, 5.67, 12.79], [-1.66, 1.66, 13.49], [-4.98, 4.98, 13.49], [-2.35, 2.35, 14.18], [-4.29, 4.29, 14.18], [-3.32, 3.32, 15.15], [2.35, 8.99, 16.11], [-2.35, 4.29, 16.11], [1.66, 8.3, 16.81], [-1.66, 4.98, 16.81], [0.97, 7.61, 17.5], [-0.97, 5.67, 17.5], [0.0, 6.64, 18.47], [5.67, 7.61, 19.43], [-5.67, 5.67, 19.43], [-1.66, 1.66, 20.13], [-4.98, 4.98, 20.13], [-2.35, 2.35, 20.82], [-4.29, 4.29, 20.82], [-3.4, 3.25, 21.77], [2.2, 8.67, 22.32], [-2.47, 4.26, 22.83], [1.26, 8.17, 22.87], [-2.17, 5.17, 23.55], [0.28, 7.65, 23.37], [-1.87, 6.11, 24.31], [-0.26, 6.74, 24.7], [-5.19, 4.43, 23.82], [-4.57, 3.58, 24.49], [2.73, 9.37, 25.0], [2.56, 9.49, 38.17], [3.89, 6.83, 38.3], [3.9, 6.84, 35.49], [2.56, 9.49, 35.46], [2.56, 9.49, 32.67], [3.89, 6.83, 32.67], [3.93, 6.83, 29.89], [2.47, 9.49, 29.91], [2.79, 9.34, 27.17], [3.92, 6.81, 27.14], [-0.09, 1.52, 38.17], [-5.4, 5.51, 38.3], [-5.4, 5.51, 35.49], [-0.1, 1.52, 35.46], [-0.09, 1.52, 32.67], [-5.4, 5.5, 32.67], [-5.45, 5.52, 29.86], [-0.06, 1.53, 29.85], [-0.1, 1.79, 26.93], [-5.53, 5.69, 26.81], [1.24, 5.51, 38.17], [2.57, 2.85, 38.3], [2.57, 2.85, 35.49], [1.23, 5.51, 35.46], [1.24, 5.5, 32.67], [2.56, 2.85, 32.67], [2.58, 2.81, 29.85], [1.25, 5.53, 29.92], [1.39, 5.45, 27.16], [2.67, 2.86, 27.08], [-1.42, 10.82, 38.17], [-0.09, 8.16, 38.3], [-0.09, 8.16, 35.49], [-1.42, 10.82, 35.46], [-1.42, 10.81, 32.67], [-0.09, 8.16, 32.67], [-0.09, 8.13, 29.88], [-1.35, 10.79, 29.82], [-1.55, 10.92, 26.99], [-0.18, 7.94, 26.64], [-2.75, 6.84, 38.17], [-1.42, 4.18, 38.3], [-1.42, 4.18, 35.49], [-2.75, 6.83, 35.46], [-2.75, 6.83, 32.67], [-1.42, 4.18, 32.67], [-1.39, 4.18, 29.92], [-2.77, 6.84, 29.83], [-2.76, 6.76, 27.04], [-1.52, 4.24, 27.27]], "largest_force_eV_per_A": 0.041}, "notes_on_the_results": {"warnings": ["The slab of SiC₂N₄ carries a field, by which its levels are put 0.18 eV higher at the interface than in its middle. The values are less sure for that.", "SiC₂N₄'s bare levels, and so the dipole, are those of its partly filled plane, and may be far from a real surface's. So may the line-up, where the crystals hardly bond.", "YP has few states at its Fermi level, which its faces, strain or doping can therefore move, and it's calculated without spin–orbit coupling. On this k-mesh its slab shows a gap of 0.17 eV, within which that level is unsure, and the standard errors allow half of it.", "The joined cell has rearranged, moving an atom of N in SiC₂N₄ by 3.7 Å, and another search could end elsewhere.", "Alone, the slab of SiC₂N₄ has rearranged, moving an atom of N by 3.5 Å. Its bare levels are that slab's, and the work is measured against it.", "The comparison with measurements had each search's own bare slabs and joined cell, so it doesn't test a work that is found this way."]}, "run_times": ["structure search with the learned potential PET-MAD and D3 (134 atoms): 424 s on 16 vCPUs (Intel Xeon).", "r²SCAN+rVV10 potentials and edges of a bulk crystal in our DFT code (14 atoms): 5 s on 16 vCPUs (AMD EPYC).", "HSE06 band edges of a bulk crystal in our DFT code (14 atoms): 7 s on 16 vCPUs (AMD EPYC).", "r²SCAN+rVV10 relaxation of a slab in our DFT code, 3 runs (50 to 134 atoms): 49 to 873 s each on 16 vCPUs (Intel Xeon).", "r²SCAN+rVV10 single point of a slab in our DFT code (134 atoms): 231 s on 60 vCPUs (Intel Xeon).", "r²SCAN+rVV10 single point of a slab in our DFT code, 2 runs (50 to 84 atoms): 98 to 186 s each on 16 vCPUs (Intel Xeon).", "r²SCAN+rVV10 single point of the table's slab in our DFT code (84 atoms): 196 s on 16 vCPUs (Intel Xeon).", "r²SCAN+rVV10 single point of a slab in our DFT code, 2 runs (134 atoms): 150 to 162 s each on 32 vCPUs (AMD EPYC).", "r²SCAN+rVV10 single point of a slab in our DFT code, 2 runs (50 to 84 atoms): 119 to 120 s each on 16 vCPUs (Intel Xeon).", "potentials and band edges of a bulk crystal in our DFT code, in r²SCAN+rVV10 (14 atoms): 5 s on 16 vCPUs (AMD EPYC).", "search of a film's placings with the learned potential PET-MAD and D3 (134 atoms): 85 s on 16 vCPUs (AMD EPYC).", "r²SCAN+rVV10 relaxation of a slab in our DFT code (134 atoms): 162 s on 16 vCPUs (Intel Xeon).", "HSE06 band edges of SiC₂N₄, at listed points and over the zone, in our DFT code (14 atoms): 13 s on 16 vCPUs (AMD EPYC)."]}